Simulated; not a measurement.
{"property": "how strain changes a point defect's energies", "host": "polar Hf0.5Zr0.5O2 with its cations ordered", "formula": "HfZrO4", "defect": "C on a site of O paired with a vacancy of O", "symbol": "C_O–v_O", "method": "Plane-wave PAW DFT, in a supercell of 144 sites with one k-point away from Γ, Gaussian smearing of 0.01 eV and no symmetry, at 0 K and without vibrations, dispersion or spin–orbit coupling. Each charge starts from its own lowest site, structure and spin, which a search of many sites, rebonded shapes and random moves had found in r²SCAN and HSE06, without strain and with an older build. HSE06 relaxed the atoms to 0.005 eV/Å without strain, and to 0.01 at each strain of the series. DD-r²SCAN and r²SCAN each moved the atoms again, without strain. Each method has its own lattice and elastic constants, and its cutoff's middle is 510 eV in HSE06, 570 eV in DD-r²SCAN and 570 eV in r²SCAN. DD-r²SCAN is a dielectric-dependent global hybrid on r²SCAN, whose 20.5% of exact exchange is the inverse of r²SCAN's optical permittivity. Each relaxed cell was searched for lower electronic states. A strained one starts from the unstrained structure and magnetic order, so another form may come lower under strain. Dipoles come from the stress less the perfect supercell's, averaged over the defect's own symmetry. Charged formation energies have Kumagai and Oba's correction, with r²SCAN's static permittivity and its slope in the strain. Their dipoles take the band edge's own slope, in place of the program's estimated offset.", "known_error": "Against measurements, and as a share of their mean size, HSE06 missed the volumes of 12 dopants in Si, Ge, GaAs and diamond by 20% on average, the pressure shifts of 16 levels in Si, Ge, GaAs and InP by 19%, and the traceless dipoles of 6 defects in Si and diamond by 26%, with every clear sign right. Most of those levels' shifts are largely the band's own. No other host was checked, and so no oxide or nitride.", "definitions": "Strain and stress are positive in tension. The conventional cell's a lies along x and its b in the plane of x and y, and tensors are listed as xx, yy, zz, yz, xz and xy. The elastic dipole is minus the formation energy's slope in the strain, with the atoms' chemical potentials fixed. The relaxation volume is that energy's slope in the pressure, where 1 Å³ is 6.24 meV/GPa. It's the crystal's change of volume at a fixed number of sites. An atom's listed neighbours are only its nearest, and may leave out bonds that are over about a tenth longer. So these volumes and the series leave out the new site that a vacancy's atom may take elsewhere, which its formation volume and enthalpy would include. A charged defect's values depend on where its electrons go, and have the Fermi level tied to the valence band's top unless they name the conduction band. Where a strain splits either edge, dipoles and slopes take its mean, while the series takes the highest valence state and the lowest conduction one. Under biaxial strain the crystal is a film on the named plane with a free face, and under uniaxial stress a bar along the named direction with free sides, both by linear elasticity. The values hold only for the printed form and its copies under the host's symmetry. Any form on an unlike site or along an unlike bond wasn't strained, though it can lie close in energy and have slopes of the other sign.", "notes": ["By the search it can also take the charge -4, +3, +6 and +8, at which it wasn't strained."], "host_crystal": {"space_group": "Pc", "a_b_c_Å": {"HSE06": [5.256, 5.046, 5.072], "DD-r²SCAN": [5.242, 5.034, 5.059], "r²SCAN": [5.265, 5.051, 5.078]}, "β_in_HSE06_degrees": 90.2, "volume_per_atom_Å3": {"HSE06": 11.21, "DD-r²SCAN": 11.13, "r²SCAN": 11.25}, "bulk_modulus_GPa": {"HSE06": 215, "DD-r²SCAN": 227, "r²SCAN": 214}, "elastic_constants_in_HSE06_GPa": {"C11": 370, "C12": 141, "C13": 105, "C22": 415, "C23": 132, "C25": 3, "C33": 406, "C35": 3, "C44": 95, "C46": -2, "C55": 88, "C66": 130}, "band_gap_eV": {"HSE06": 5.63, "DD-r²SCAN": 6.36, "r²SCAN": 4.47}, "gap_under_pressure_meV_per_GPa": {"HSE06": 10.9, "DD-r²SCAN": 13.5, "r²SCAN": 13.0}, "dipole_to_add_per_unit_charge_for_the_conduction_band_in_HSE06_eV": [-0.3, 3.6, 4.3, 0.0, 0.6, 0.0]}, "states": [{"charge": 2, "net_spin_μB": 0, "structure_in_HSE06": {"point_group_within_0.1_Å": "1", "in_words": "One C lies between the sites, with 1 O at 1.54 Å, 1 Zr at 2.15 Å and 2 Hf at 2.17 to 2.31 Å. A site of O, which in the perfect crystal has 3 neighbours at a mean 2.10 Å, is empty, with 1 Zr at 2.19 Å, 1 Hf at 2.26 Å and 1 Zr at 2.35 Å from its middle. A site of O, which in the perfect crystal has 3 neighbours at a mean 2.11 Å, is empty, with 2 Hf at 2.20 Å and 1 Zr at 2.33 Å from its middle.", "nearest_atoms_Å": ["C -0.38 -0.21 0.17", "O -1.61 -0.18 1.10", "Zr 0.01 -1.43 1.90", "Hf 0.37 1.65 -0.65", "Hf -2.27 -1.31 -0.58", "Zr 2.82 1.50 2.02", "Zr 0.14 -1.34 -3.29"]}, "Bader_charges_and_volumes_in_HSE06": "C -1.06 e and 15.8 Å³; the perfect host's Hf +2.78 e and 9.7 Å³; the perfect host's O -1.38 e and 11.9 Å³; the perfect host's Zr +2.74 e and 9.8 Å³", "elastic_dipole_eV": {"HSE06": [3.1, 5.4, 5.2, 1.2, -1.0, 2.7], "DD-r²SCAN": [3.3, 5.7, 5.3, 1.1, -0.9, 2.7], "r²SCAN": [3.3, 5.7, 5.2, 1.0, -0.8, 2.4]}, "relaxation_volume_Å3": {"HSE06": 3.4, "DD-r²SCAN": 3.3, "r²SCAN": 3.5}, "relaxation_volume_with_the_Fermi_level_at_the_conduction_band_Å3": {"HSE06": 6.8, "DD-r²SCAN": 7.6, "r²SCAN": 7.6}, "slopes_of_the_formation_energy": {"meV_per_%_of_biaxial_strain": {"(0 0 1)": {"HSE06": -55, "DD-r²SCAN": -58, "r²SCAN": -58}}, "meV_per_%_of_strain_under_uniaxial_stress": {"[1 0 0]": {"HSE06": -7, "DD-r²SCAN": -6, "r²SCAN": -6}}}}, {"charge": 0, "net_spin_μB": 0, "structure_in_HSE06": {"point_group_within_0.1_Å": "1", "in_words": "One C has 2 Zr at 2.11 to 2.18 Å and 2 Hf at 2.20 to 2.31 Å, and lies 0.84 Å from a site of O, which in the perfect crystal has 3 neighbours at a mean 2.10 Å. A site of O, which in the perfect crystal has 3 neighbours at a mean 2.10 Å, is empty, with 1 Hf at 2.17 Å and 2 Zr at 2.23 to 2.35 Å from its middle. The host's other largest moves are O by 0.45 Å and O by 0.31 Å.", "nearest_atoms_Å": ["C -0.96 -0.19 -0.14", "Zr 0.04 -1.69 0.95", "Hf 0.20 1.12 -1.66", "Zr -2.39 1.14 0.82", "Hf -2.04 -1.43 -1.60", "O 1.68 2.21 -0.35", "Zr 2.88 1.21 0.98", "O -0.60 -0.37 -2.78"]}, "Bader_charges_and_volumes_in_HSE06": "C -2.03 e and 18.3 Å³", "elastic_dipole_eV": {"HSE06": [-4.6, 9.9, 11.6, 2.5, 3.7, 0.4], "DD-r²SCAN": [-4.8, 10.6, 12.7, 2.6, 3.6, 0.1], "r²SCAN": [-4.4, 10.1, 12.1, 2.6, 3.6, 0.1]}, "relaxation_volume_Å3": {"HSE06": 3.7, "DD-r²SCAN": 4.1, "r²SCAN": 4.1}, "slopes_of_the_formation_energy": {"meV_per_%_of_biaxial_strain": {"(0 0 1)": {"HSE06": 16, "DD-r²SCAN": 18, "r²SCAN": 15}}, "meV_per_%_of_strain_under_uniaxial_stress": {"[1 0 0]": {"HSE06": 93, "DD-r²SCAN": 101, "r²SCAN": 94}}}}, {"charge": -2, "net_spin_μB": 0, "structure_in_HSE06": {"point_group_within_0.1_Å": "1", "in_words": "One C has 2 Zr at 2.08 to 2.10 Å and 2 Hf at 2.12 to 2.18 Å, and lies on a site of O, which in the perfect crystal has 4 neighbours at a mean 2.19 Å. A site of O, which in the perfect crystal has 4 neighbours at a mean 2.19 Å, is empty, with 2 Zr at 2.07 to 2.21 Å, 1 Hf at 2.11 Å and 1 Hf at 2.27 Å from its middle.", "nearest_atoms_Å": ["C 0.08 0.01 -1.21", "Zr -1.43 0.93 -0.08", "Zr 1.13 -1.35 -0.04", "Hf -1.16 -1.35 2.43", "Hf 1.46 0.93 -2.54", "Hf -1.07 -1.30 -2.52", "Hf 1.50 0.99 2.47"]}, "Bader_charges_and_volumes_in_HSE06": "C -1.94 e and 14.7 Å³", "elastic_dipole_eV": {"HSE06": [4.0, 13.6, 7.2, 0.8, -0.7, 1.6], "DD-r²SCAN": [4.9, 14.6, 8.0, 0.9, -1.0, 1.7], "r²SCAN": [4.2, 13.6, 7.3, 0.8, -0.9, 1.7]}, "relaxation_volume_Å3": {"HSE06": 5.8, "DD-r²SCAN": 6.2, "r²SCAN": 6.0}, "relaxation_volume_with_the_Fermi_level_at_the_conduction_band_Å3": {"HSE06": 2.3, "DD-r²SCAN": 1.9, "r²SCAN": 1.8}, "slopes_of_the_formation_energy": {"meV_per_%_of_biaxial_strain": {"(0 0 1)": {"HSE06": -134, "DD-r²SCAN": -148, "r²SCAN": -134}}, "meV_per_%_of_strain_under_uniaxial_stress": {"[1 0 0]": {"HSE06": 11, "DD-r²SCAN": 9, "r²SCAN": 12}}}}], "levels": [{"transition": "(+2/0)", "notes": ["These charges' lowest forms are different centres, on unlike sites, along unlike axes or with their parts exchanged. So this level and its shifts hold only if the defect can move from one to the other."], "above_the_valence_band_eV": {"HSE06": 2.96, "DD-r²SCAN": 3.29, "r²SCAN": 2.14}, "growth_of_its_distance_from_the_valence_band_meV_per_GPa": {"HSE06": 1, "DD-r²SCAN": 2, "r²SCAN": 2}, "growth_of_its_distance_from_the_conduction_band_meV_per_GPa": {"HSE06": 10, "DD-r²SCAN": 11, "r²SCAN": 11}}, {"transition": "(0/-2)", "notes": ["These charges' lowest forms are different centres, on unlike sites, along unlike axes or with their parts exchanged. So this level and its shifts hold only if the defect can move from one to the other."], "above_the_valence_band_eV": {"HSE06": 4.43, "DD-r²SCAN": 4.84, "r²SCAN": 3.62}, "growth_of_its_distance_from_the_valence_band_meV_per_GPa": {"HSE06": 7, "DD-r²SCAN": 7, "r²SCAN": 6}, "growth_of_its_distance_from_the_conduction_band_meV_per_GPa": {"HSE06": 4, "DD-r²SCAN": 7, "r²SCAN": 7}}], "agreement_of_the_methods": "Each of the defect's volumes and slopes has 3 methods. Of the 13 that aren't close to zero, they agree on every sign, and their range is a median 10% of the largest size. They agree on the order of the charges' volumes.", "series_in_HSE06": {"hydrostatic_pressure": {"volume_change_%": [-1.5, 0.0, 1.5], "pressure_GPa": [3.38, 0.0, -3.06], "band_gap_eV": [5.668, 5.627, 5.598], "charge_+2": {"change_in_formation_energy_meV": [64, 0, -71], "the_same_at_the_conduction_band_meV": [146, 0, -128], "mean_distance_from_C_to_its_1_nearest_O_Å": [1.534, 1.536, 1.537], "mean_distance_from_an_empty_site_of_O_to_its_neighbours_Å": [2.24, 2.254, 2.268]}, "charge_0": {"change_in_formation_energy_meV": [74, 0, -74], "mean_distance_from_C_to_its_2_nearest_Zr_Å": [2.132, 2.143, 2.154], "mean_distance_from_an_empty_site_of_O_to_its_neighbours_Å": [2.232, 2.247, 2.263]}, "charge_-2": {"change_in_formation_energy_meV": [122, 0, -115], "mean_distance_from_C_to_its_2_nearest_Zr_Å": [2.079, 2.089, 2.1], "mean_distance_from_an_empty_site_of_O_to_its_neighbours_Å": [2.149, 2.164, 2.18]}, "(+2/0)_between_different_centres_above_the_valence_band_eV": [2.967, 2.962, 2.96], "(0/-2)_between_different_centres_above_the_valence_band_eV": [4.454, 4.43, 4.41]}, "biaxial_strain_on_(0 0 1)": {"strain_%": [-2.0, -1.0, 0.0, 1.0, 2.0], "stress_GPa": [-10.21, -4.89, 0.0, 4.36, 8.01], "volume_change_per_unit_strain": 1.42, "band_gap_eV": [5.648, 5.638, 5.627, 5.625, 5.643], "rise_of_the_valence_top_beyond_its_mean_slope_meV": [0, -1, 0, -4, -19], "charge_+2": {"change_in_formation_energy_meV": [88, 48, 0, -63, -145], "the_same_at_the_conduction_band_meV": [131, 70, 0, -66, -113], "mean_distance_from_C_to_its_1_nearest_O_Å": [1.53, 1.533, 1.536, 1.539, 1.542], "mean_distance_from_an_empty_site_of_O_to_its_neighbours_Å": [2.228, 2.24, 2.254, 2.268, 2.282]}, "charge_0": {"change_in_formation_energy_meV": [-59, -23, 0, 9, 2], "mean_distance_from_C_to_its_2_nearest_Zr_Å": [2.121, 2.132, 2.143, 2.154, 2.166], "mean_distance_from_an_empty_site_of_O_to_its_neighbours_Å": [2.218, 2.233, 2.247, 2.262, 2.276]}, "charge_-2": {"change_in_formation_energy_meV": [239, 130, 0, -135, -261], "mean_distance_from_C_to_its_2_nearest_Zr_Å": [2.072, 2.08, 2.089, 2.099, 2.11], "mean_distance_from_an_empty_site_of_O_to_its_neighbours_Å": [2.134, 2.149, 2.164, 2.179, 2.194]}, "(+2/0)_between_different_centres_above_the_valence_band_eV": [2.888, 2.927, 2.962, 2.998, 3.035], "(0/-2)_between_different_centres_above_the_valence_band_eV": [4.579, 4.507, 4.43, 4.358, 4.299]}, "uniaxial_stress_along_[1 0 0]": {"strain_%": [-1.0, 0.0, 1.0], "stress_GPa": [-3.24, 0.0, 2.98], "volume_change_per_unit_strain": 0.55, "band_gap_eV": [5.607, 5.627, 5.648], "charge_+2": {"change_in_formation_energy_meV": [5, 0, -6], "the_same_at_the_conduction_band_meV": [-34, 0, 37], "mean_distance_from_C_to_its_1_nearest_O_Å": [1.533, 1.536, 1.539], "mean_distance_from_an_empty_site_of_O_to_its_neighbours_Å": [2.248, 2.254, 2.259]}, "charge_0": {"change_in_formation_energy_meV": [-98, 0, 88], "mean_distance_from_C_to_its_2_nearest_Zr_Å": [2.142, 2.143, 2.144], "mean_distance_from_an_empty_site_of_O_to_its_neighbours_Å": [2.241, 2.247, 2.254]}, "charge_-2": {"change_in_formation_energy_meV": [-14, 0, 8], "mean_distance_from_C_to_its_2_nearest_Zr_Å": [2.084, 2.089, 2.095], "mean_distance_from_an_empty_site_of_O_to_its_neighbours_Å": [2.158, 2.164, 2.171]}, "(+2/0)_between_different_centres_above_the_valence_band_eV": [2.91, 2.962, 3.009], "(0/-2)_between_different_centres_above_the_valence_band_eV": [4.472, 4.43, 4.39]}}, "run_times": ["HSE06 relaxation and search for lower states of the perfect supercell, in the DFT code (144 atoms): 38 s on one H100.", "HSE06 relaxation and search for lower states, in the DFT code, 3 runs (143 atoms): 38 to 47 s each on one H200.", "HSE06 relaxations and searches for lower states under strain of the perfect supercell, in the DFT code, 2 runs (144 atoms): 71 to 140 s each on one H200.", "HSE06 relaxations and searches for lower states under strain of the perfect supercell, in the DFT code (144 atoms): 72 s on one H100.", "HSE06 relaxations and searches for lower states under strain, in the DFT code, 3 runs (143 atoms): 267 to 305 s each on one H200.", "DD-r²SCAN relaxation and search for lower states of the perfect supercell, in the DFT code (144 atoms): 51 s on one H100.", "DD-r²SCAN relaxation and search for lower states, in the DFT code, 3 runs (143 atoms): 48 to 64 s each on one H200.", "r²SCAN relaxation and search for lower states of the perfect supercell, in the DFT code (144 atoms): 185 s on 8 vCPUs (AMD EPYC).", "r²SCAN relaxation and search for lower states, in the DFT code, 3 runs (143 atoms): 463 to 545 s each on 8 vCPUs (AMD EPYC, Intel Xeon)."]}